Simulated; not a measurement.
{"series": "A monolayer of In₂Se₃, of α-In₂Se₃'s type", "what_changes": "the vertical field", "about": "These values are gathered from the members' own records, and the series may have further members that aren't given here. A pair of members is compared in the methods that have both. The methods disagree on it if two put it in opposite orders, each by more than any stated margin, and it's otherwise too close to tell if one is within that margin. Signs are counted likewise. A percentage is null where the mean size is within the margin. Agreement between methods doesn't show that they're right.", "quantities": [{"quantity": "the gap in the polar form, in eV", "methods_and_checks": ["Plane-wave PAW DFT in VASP, for free-standing layers with static nuclei, each in its method's own structure. Any values in HSE06 or the RPA are instead single points on the r²SCAN+rVV10 structures. Each layer's type of structure is assumed, and it may never have been made in that form. A step is the electrostatic potential in the vacuum above less that below. The top of the reversal is the highest point of the path by which every cell reverses at once, with the lattice held and with no field or carriers. Its mirror image is then as high, and a path through a symmetric midway form crosses both. The response to a field wasn't checked against measurements. The atoms are held."], "members": [{"member": "−2 V/nm", "r²SCAN+rVV10": 1.276, "PBEsol": 0.86, "LDA": 0.814, "HSE06": 1.64}, {"member": "−1 V/nm", "r²SCAN+rVV10": 1.24, "PBEsol": 0.828, "LDA": 0.783}, {"member": "−0.4 V/nm", "r²SCAN+rVV10": 1.218, "PBEsol": 0.809, "LDA": 0.764}, {"member": "0 V/nm", "r²SCAN+rVV10": 1.203, "PBEsol": 0.796, "LDA": 0.752, "HSE06": 1.56}, {"member": "+0.4 V/nm", "r²SCAN+rVV10": 1.188, "PBEsol": 0.784, "LDA": 0.739}, {"member": "+1 V/nm", "r²SCAN+rVV10": 1.165, "PBEsol": 0.764, "LDA": 0.72}, {"member": "+2 V/nm", "r²SCAN+rVV10": 1.127, "PBEsol": 0.732, "LDA": 0.687, "HSE06": 1.477}], "agreement": {"margin": 0.003, "all methods": {"on_each_member's_sign": {"agree": 7, "disagree": 0}, "on_each_pair's_order": {"agree": 21, "disagree": 0}}, "PBEsol against r²SCAN+rVV10": {"on_each_member's_sign": {"agree": 7, "disagree": 0}, "on_each_pair's_order": {"agree": 21, "disagree": 0}, "mean_difference": -0.406, "mean_absolute_difference_as_percent_of_the_mean_size": 33.8, "mean_absolute_difference_in_changes_between_members_as_percent_of_their_mean_size": 14.4}, "LDA against r²SCAN+rVV10": {"on_each_member's_sign": {"agree": 7, "disagree": 0}, "on_each_pair's_order": {"agree": 21, "disagree": 0}, "mean_difference": -0.451, "mean_absolute_difference_as_percent_of_the_mean_size": 37.5, "mean_absolute_difference_in_changes_between_members_as_percent_of_their_mean_size": 15.2}, "HSE06 against r²SCAN+rVV10": {"on_each_member's_sign": {"agree": 3, "disagree": 0}, "on_each_pair's_order": {"agree": 3, "disagree": 0}, "mean_difference": 0.357, "mean_absolute_difference_as_percent_of_the_mean_size": 29.7, "mean_absolute_difference_in_changes_between_members_as_percent_of_their_mean_size": 9.4}}}, {"quantity": "the energy of the top of the reversal over the polar form, in meV per cell", "methods_and_checks": ["Plane-wave PAW DFT in VASP, for free-standing layers with static nuclei, each in its method's own structure. Any values in HSE06 or the RPA are instead single points on the r²SCAN+rVV10 structures. Each layer's type of structure is assumed, and it may never have been made in that form. A step is the electrostatic potential in the vacuum above less that below. The top of the reversal is the highest point of the path by which every cell reverses at once, with the lattice held and with no field or carriers. Its mirror image is then as high, and a path through a symmetric midway form crosses both. The response to a field wasn't checked against measurements. The atoms are held."], "members": [{"member": "−2 V/nm", "r²SCAN+rVV10": 42.39, "PBEsol": 46.11, "LDA": 42.59}, {"member": "−1 V/nm", "r²SCAN+rVV10": 39.21, "PBEsol": 43.34, "LDA": 40.17}, {"member": "−0.4 V/nm", "r²SCAN+rVV10": 37.35, "PBEsol": 41.72, "LDA": 38.76}, {"member": "0 V/nm", "r²SCAN+rVV10": 36.13, "PBEsol": 40.67, "LDA": 37.84}, {"member": "+0.4 V/nm", "r²SCAN+rVV10": 34.93, "PBEsol": 39.63, "LDA": 36.94}, {"member": "+1 V/nm", "r²SCAN+rVV10": 33.16, "PBEsol": 38.1, "LDA": 35.61}, {"member": "+2 V/nm", "r²SCAN+rVV10": 30.28, "PBEsol": 35.64, "LDA": 33.47}], "agreement": {"margin": 0.05, "all methods": {"on_each_member's_sign": {"agree": 7, "disagree": 0}, "on_each_pair's_order": {"agree": 21, "disagree": 0}}, "PBEsol against r²SCAN+rVV10": {"on_each_member's_sign": {"agree": 7, "disagree": 0}, "on_each_pair's_order": {"agree": 21, "disagree": 0}, "mean_difference": 4.54, "mean_absolute_difference_as_percent_of_the_mean_size": 12.5, "mean_absolute_difference_in_changes_between_members_as_percent_of_their_mean_size": 13.5}, "LDA against r²SCAN+rVV10": {"on_each_member's_sign": {"agree": 7, "disagree": 0}, "on_each_pair's_order": {"agree": 21, "disagree": 0}, "mean_difference": 1.7, "mean_absolute_difference_as_percent_of_the_mean_size": 4.7, "mean_absolute_difference_in_changes_between_members_as_percent_of_their_mean_size": 24.7}}}, {"quantity": "the energy of the mirror image of the reversal's top over the polar form, in meV per cell", "methods_and_checks": ["Plane-wave PAW DFT in VASP, for free-standing layers with static nuclei, each in its method's own structure. Any values in HSE06 or the RPA are instead single points on the r²SCAN+rVV10 structures. Each layer's type of structure is assumed, and it may never have been made in that form. A step is the electrostatic potential in the vacuum above less that below. The top of the reversal is the highest point of the path by which every cell reverses at once, with the lattice held and with no field or carriers. Its mirror image is then as high, and a path through a symmetric midway form crosses both. The response to a field wasn't checked against measurements. The atoms are held."], "members": [{"member": "−2 V/nm", "r²SCAN+rVV10": 72.66, "PBEsol": 73.81, "LDA": 71.86}, {"member": "−1 V/nm", "r²SCAN+rVV10": 54.35, "PBEsol": 57.19, "LDA": 54.81}, {"member": "−0.4 V/nm", "r²SCAN+rVV10": 43.41, "PBEsol": 47.27, "LDA": 44.62}, {"member": "0 V/nm", "r²SCAN+rVV10": 36.13, "PBEsol": 40.67, "LDA": 37.84}, {"member": "+0.4 V/nm", "r²SCAN+rVV10": 28.87, "PBEsol": 34.09, "LDA": 31.08}, {"member": "+1 V/nm", "r²SCAN+rVV10": 18.02, "PBEsol": 24.25, "LDA": 20.97}, {"member": "+2 V/nm", "r²SCAN+rVV10": 0.02, "PBEsol": 7.94, "LDA": 4.2}], "agreement": {"margin": 0.05, "all methods": {"on_each_member's_sign": {"agree": 6, "disagree": 0, "too_close_to_tell": 1}, "on_each_pair's_order": {"agree": 21, "disagree": 0}}, "PBEsol against r²SCAN+rVV10": {"on_each_member's_sign": {"agree": 6, "disagree": 0, "too_close_to_tell": 1}, "on_each_pair's_order": {"agree": 21, "disagree": 0}, "mean_difference": 4.54, "mean_absolute_difference_as_percent_of_the_mean_size": 12.5, "mean_absolute_difference_in_changes_between_members_as_percent_of_their_mean_size": 9.3}, "LDA against r²SCAN+rVV10": {"on_each_member's_sign": {"agree": 6, "disagree": 0, "too_close_to_tell": 1}, "on_each_pair's_order": {"agree": 21, "disagree": 0}, "mean_difference": 1.7, "mean_absolute_difference_as_percent_of_the_mean_size": 5.3, "mean_absolute_difference_in_changes_between_members_as_percent_of_their_mean_size": 6.9}}}]}